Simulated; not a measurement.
{"material": "P-6m2 GaSe(0001) on R-3m UO₂F₂(0001)", "family": "junctions of semiconductors and insulators", "design": {"substrate": "UO2F2", "film": "GaSe", "fit": 1}, "method": "One abrupt interface between two stoichiometric slabs in vacuum, at 0 K, with the film strained to the substrate. Indices are on the axes of each space group's standard setting. Each crystal was relaxed beforehand in r²SCAN+rVV10 in VASP. The learned potential PET-MAD ranked its faces and endings, and with D3 chose the arrangement, and but for magnetic metals and some other magnets set the film's thinning and inner displacements and each slab's far face, which DFT holds as they are. r²SCAN+rVV10 in our DFT code (PAW, 480 eV, dipole correction) relaxed up to 6 Å on each side of the interface, and the same atoms of each slab alone, for up to three pairs of endings. The values are those of the pair with the highest work of separation less the cost of its two cuts, which is the potential's less what the bare slabs gain in DFT. Band edges are those of the unstrained bulk crystals in HSE06, plus any spin–orbit shift from r²SCAN in VASP, lined up by the atoms' potentials in each slab's middle, and followed to the interface along any field there.", "check_against_measurements": {"summary": "The valence offsets were compared with published measurements on 103 pairs, whatever face was measured, and the conduction offsets on 40, many of them derived from measured gaps. They were 0.91 and 0.93 eV off (root mean square). Half of the valence offsets were within 0.38 eV, but 19 missed by over 1 eV, and the worst by 3.9 eV. Sorted afterwards, those with a face that is said to be made neutral by a partly filled plane, or with a warning of a field, did no better than predicting no change, and those with a gap of over 6 eV were about 1.2 eV off. The work and the dipole are unchecked. About a fifth of the library was added after this comparison: most of its magnets, ordered alloys and semimetals, every crystal of over 24 atoms, and those with Pr, Nd or a noble gas.", "properties": {"valence offset": {"bar": "missed, with a mean error in a change of 0.92 eV, against a bar of 0.35 and 1.76 for predicting no change", "least_change_taken_as_resolved": "0.95 eV"}, "conduction offset": {"bar": "missed, with a mean error in a change of 0.70 eV, against a bar of 0.35 and 1.42 for predicting no change", "least_change_taken_as_resolved": "0.95 eV"}}}, "warnings": ["Nothing tests how far the two crystals would react in time, or whether this interface could be grown. Other faces, endings or oxygen contents can give very different values."], "caution": "Some of these results are doubtful; see the notes after them.", "substrate": {"formula": "UO2F2", "space_group": "R-3m", "lattice_lengths_A": [4.2, 4.2, 14.822], "face": "(0001)", "cells_in_the_ending": 1, "outer_planes_before_relaxing": "O, UF₂ at 1.8 Å", "on_the_relaxed_bare_face": "each element's outermost atom lies at a depth of 0.0 Å for O, 1.7 Å for F and 1.7 Å for U", "hse06_gap_eV": 4.31, "r2scan_rvv10_gap_without_spin_orbit_coupling_eV": 2.63, "spin_orbit_coupling_included": true, "bare_ionisation_energy_eV": 9.97, "bare_electron_affinity_eV": 5.66}, "film": {"formula": "GaSe", "space_group": "P-6m2", "lattice_lengths_A": [3.76, 3.76, 16.028], "face": "(0001)", "cells_in_the_ending": 1, "outer_planes_before_relaxing": "Se, Ga at 1.2 Å", "on_the_relaxed_bare_face": "each element's outermost atom lies at a depth of 0.0 Å for Se and 1.2 Å for Ga", "note": "The lattice lengths are the unstrained crystal's, and the bare levels the strained film's.", "hse06_gap_eV": 1.78, "r2scan_rvv10_gap_without_spin_orbit_coupling_eV": 1.39, "spin_orbit_coupling_included": true, "bare_ionisation_energy_eV": 5.34, "bare_electron_affinity_eV": 3.56}, "fit": "4 cells of GaSe(0001) on 3 of UO₂F₂(0001), with [11-20] along [10-10], in 45.8 Å² and 124 atoms; the film is strained by −3.2% and −3.2% in the plane and +1.9% along its normal", "values": {"valence_offset_eV": 3.53, "conduction_offset_eV": 1.0, "work_of_separation_J_per_m2": 0.17, "shortest_distance_across_A": 3.19, "interface_dipole_eV": -1.1, "alignment": "staggered (type II), with the lower conduction edge in UO₂F₂ and the higher valence edge in GaSe"}, "standard_errors": {"valence_offset_eV": 0.2, "conduction_offset_eV": 0.2, "interface_dipole_eV": 0.2, "shortest_distance_across_A": 0.01}, "definitions": {"valence_offset_eV": "The film's valence edge less the substrate's.", "conduction_offset_eV": "The film's conduction edge less the substrate's.", "work_of_separation_J_per_m2": "The energy to part the interface into two relaxed slabs, with the film still strained.", "shortest_distance_across_A": "The shortest distance between an atom of the substrate and one of the film.", "interface_dipole_eV": "How far joining raises the film's levels against the substrate's, from where a common vacuum level puts them.", "standard_errors": "Rough allowances for tied endings, a field in a slab, charge in r²SCAN's bands or a semimetal's gap on the k-mesh. They aren't statistical, and leave out the method's own error."}, "search": ["the learned potential PET-MAD, with D3's dispersion, relaxed 32 placings of 2 pairs of endings, and has a work of separation of 0.25 J/m² for this one", "UO₂F₂ ends, before relaxing and in one cell of its face, in O, UF₂ at 1.8 Å", "GaSe ends, before relaxing and in one cell of its face, in Se, Ga at 1.2 Å"], "other_endings": ["in the same DFT with GaSe ending in another arrangement of the same planes, which ranks 0.00 J/m² behind: valence offset +3.53 eV, conduction offset +1.00 eV, dipole −1.11 eV and work of separation 0.17 J/m², with a bare ionisation energy of 5.33 eV for GaSe and Se–O nearest across (its joined cell's furthest atom, of F, moved 0.13 Å; less sure, for charge in r²SCAN's own bands)", "another pair of endings ties with the first, in this ranking or in the potential's alone, so its values could have come first"], "bonding": "shortest distance across 3.19 Å (Se–O, the film's atom first); contacts within 1.17 times their covalent radii and 0.7 Å of both atoms' shortest: none", "structure": {"cell_A": [[0.0, 7.275, 0.0], [-6.3, -3.638, 0.0], [0.0, 0.0, 64.0]], "symbols": "O F U F O O F U F O O F U F O O F U F O O F U F O O F U F O O F U F O O F U F O O F U F O O F U F O O F U F O O F U F O Se Ga Ga Se Se Ga Ga Se Se Ga Ga Se Se Ga Ga Se Se Ga Ga Se Se Ga Ga Se Se Ga Ga Se Se Ga Ga Se Se Ga Ga Se Se Ga Ga Se Se Ga Ga Se Se Ga Ga Se Se Ga Ga Se Se Ga Ga Se Se Ga Ga Se Se Ga Ga Se", "substrate_atoms": 60, "positions_from_the_learned_potential_A": [[-6.29, 3.62, 6.62], [-4.2, 2.41, 8.36], [-6.3, 3.63, 8.37], [-2.1, 1.2, 8.4], [-4.19, -0.0, 10.13], [-4.2, 2.42, 11.61], [-2.1, 1.21, 13.35], [-4.2, 2.42, 13.38], [-0.0, 0.0, 13.41], [-4.2, 2.42, 15.14], [-2.1, 1.21, 16.55], [-0.0, 0.0, 18.29], [-2.1, 1.21, 18.32], [-4.2, 2.42, 18.35], [-2.09, 1.22, 20.07], [-2.11, 3.64, 21.56], [-4.19, 2.44, 23.33], [-4.2, 0.02, 23.32], [-2.09, 1.23, 23.38], [-4.22, 0.03, 25.09], [-2.09, 3.62, 6.62], [-6.3, -1.23, 8.36], [-2.1, 3.63, 8.37], [-4.2, 4.84, 8.4], [-6.29, 3.63, 10.13], [-0.0, 2.42, 11.61], [-4.2, -2.42, 13.35], [-0.0, 2.42, 13.38], [-2.1, 3.64, 13.41], [-6.3, -1.21, 15.14], [-4.2, -2.42, 16.55], [-2.1, 3.64, 18.29], [-4.2, -2.42, 18.32], [-0.0, 2.42, 18.35], [-4.19, -2.41, 20.07], [-4.18, 0.02, 21.57], [-6.3, -1.2, 23.32], [-6.29, -3.62, 23.32], [-4.19, -2.41, 23.37], [-0.0, 7.25, 25.09], [-4.19, -0.01, 6.62], [-2.1, 6.05, 8.36], [-4.2, -0.01, 8.37], [-6.3, 1.2, 8.4], [-2.09, 3.63, 10.13], [-2.1, -1.21, 11.61], [-0.0, 4.85, 13.35], [-2.1, -1.21, 13.38], [-4.2, 0.0, 13.41], [-2.1, -1.21, 15.14], [-0.0, 4.85, 16.55], [-4.2, 0.0, 18.29], [-0.0, 4.85, 18.32], [-2.1, -1.21, 18.35], [-6.3, 1.22, 20.07], [-6.28, -3.6, 21.57], [-2.1, -1.19, 23.3], [-2.09, 3.66, 23.31], [-6.29, 1.23, 23.32], [-2.05, 3.7, 25.08], [-0.78, 6.72, 57.38], [-2.88, -0.56, 56.17], [-2.87, -0.55, 53.74], [-0.78, 6.72, 52.53], [-2.87, -0.56, 49.22], [-1.82, 1.26, 48.01], [-1.82, 1.26, 45.58], [-2.87, -0.56, 44.37], [-0.78, 6.71, 41.06], [-2.88, -0.56, 39.84], [-2.88, -0.55, 37.41], [-0.78, 6.72, 36.19], [-2.87, -0.56, 32.89], [-1.82, 1.25, 31.67], [-1.82, 1.25, 29.24], [-2.86, -0.57, 28.04], [-0.78, 3.08, 57.38], [-2.88, 3.08, 56.17], [-2.87, 3.09, 53.74], [-0.78, 3.09, 52.53], [-2.87, 3.07, 49.22], [-1.82, 4.89, 48.01], [-1.82, 4.9, 45.58], [-2.87, 3.08, 44.37], [-0.78, 3.07, 41.06], [-2.88, 3.07, 39.84], [-2.88, 3.09, 37.41], [-0.78, 3.09, 36.19], [-2.87, 3.07, 32.89], [-1.81, 4.89, 31.66], [-1.82, 4.88, 29.23], [-2.89, 3.06, 28.05], [-3.93, 4.9, 57.38], [-6.03, -2.37, 56.17], [-6.02, -2.37, 53.74], [-3.93, 4.91, 52.53], [-6.02, -2.38, 49.22], [-4.97, -0.56, 48.01], [-4.97, -0.56, 45.58], [-6.02, -2.38, 44.37], [-3.93, 4.89, 41.06], [-6.03, -2.38, 39.84], [-6.03, -2.37, 37.41], [-3.93, 4.91, 36.19], [-6.02, -2.38, 32.89], [-4.97, -0.56, 31.67], [-4.97, -0.55, 29.24], [-6.02, -2.37, 28.05], [-3.93, 1.26, 57.38], [-6.03, 1.26, 56.17], [-6.02, 1.27, 53.74], [-3.93, 1.27, 52.53], [-6.02, 1.26, 49.22], [-4.97, 3.07, 48.01], [-4.97, 3.08, 45.58], [-6.02, 1.26, 44.37], [-3.93, 1.26, 41.06], [-6.03, 1.26, 39.84], [-6.03, 1.27, 37.41], [-3.93, 1.27, 36.19], [-6.02, 1.26, 32.89], [-4.97, 3.07, 31.67], [-4.99, 3.07, 29.24], [-6.03, 1.26, 28.02]], "relaxed_positions_A": [[-6.29, 3.62, 6.62], [-4.2, 2.41, 8.36], [-6.3, 3.63, 8.37], [-2.1, 1.2, 8.4], [-4.19, -0.0, 10.13], [-4.2, 2.42, 11.61], [-2.1, 1.21, 13.35], [-4.2, 2.42, 13.38], [0.0, 0.0, 13.41], [-4.2, 2.42, 15.14], [-2.1, 1.21, 16.55], [0.0, 0.0, 18.29], [-2.1, 1.21, 18.32], [-4.2, 2.42, 18.35], [-2.1, 1.21, 20.07], [-2.12, 3.63, 21.56], [-4.19, 2.44, 23.32], [-4.2, 0.02, 23.32], [-2.09, 1.23, 23.38], [-4.24, 0.03, 25.08], [-2.09, 3.62, 6.62], [-6.3, -1.23, 8.36], [-2.1, 3.63, 8.37], [-4.2, 4.84, 8.4], [-6.29, 3.63, 10.13], [0.0, 2.42, 11.61], [-4.2, -2.42, 13.35], [0.0, 2.42, 13.38], [-2.1, 3.64, 13.41], [-6.3, -1.21, 15.14], [-4.2, -2.42, 16.55], [-2.1, 3.64, 18.29], [-4.2, -2.42, 18.32], [0.0, 2.42, 18.35], [-4.2, -2.42, 20.07], [-4.18, 0.01, 21.58], [-6.29, -1.2, 23.3], [-6.3, -3.63, 23.32], [-4.19, -2.41, 23.37], [-0.01, 7.23, 25.07], [-4.19, -0.01, 6.62], [-2.1, 6.05, 8.36], [-4.2, -0.01, 8.37], [-6.3, 1.2, 8.4], [-2.09, 3.63, 10.13], [-2.1, -1.21, 11.61], [0.0, 4.85, 13.35], [-2.1, -1.21, 13.38], [-4.2, 0.0, 13.41], [-2.1, -1.21, 15.14], [0.0, 4.85, 16.55], [-4.2, 0.0, 18.29], [0.0, 4.85, 18.32], [-2.1, -1.21, 18.35], [-6.3, 1.22, 20.07], [-6.29, -3.6, 21.57], [-2.1, -1.2, 23.28], [-2.09, 3.66, 23.31], [-6.29, 1.23, 23.29], [-2.03, 3.7, 25.06], [-0.79, 6.72, 57.39], [-2.89, -0.56, 56.17], [-2.88, -0.55, 53.75], [-0.78, 6.72, 52.54], [-2.87, -0.56, 49.23], [-1.82, 1.25, 48.02], [-1.82, 1.26, 45.59], [-2.87, -0.56, 44.38], [-0.78, 6.71, 41.06], [-2.88, -0.56, 39.84], [-2.88, -0.55, 37.41], [-0.78, 6.72, 36.2], [-2.87, -0.56, 32.89], [-1.82, 1.25, 31.68], [-1.82, 1.25, 29.26], [-2.86, -0.57, 28.05], [-0.79, 3.08, 57.39], [-2.89, 3.08, 56.17], [-2.88, 3.09, 53.75], [-0.78, 3.09, 52.54], [-2.87, 3.07, 49.23], [-1.82, 4.89, 48.02], [-1.82, 4.9, 45.59], [-2.87, 3.08, 44.38], [-0.78, 3.07, 41.06], [-2.88, 3.07, 39.84], [-2.88, 3.09, 37.41], [-0.78, 3.09, 36.2], [-2.87, 3.07, 32.89], [-1.82, 4.89, 31.68], [-1.82, 4.88, 29.25], [-2.89, 3.06, 28.07], [-3.94, 4.9, 57.39], [-6.04, -2.38, 56.17], [-6.03, -2.37, 53.75], [-3.93, 4.9, 52.54], [-6.02, -2.38, 49.23], [-4.97, -0.56, 48.02], [-4.97, -0.56, 45.59], [-6.02, -2.38, 44.38], [-3.94, 4.89, 41.06], [-6.03, -2.38, 39.84], [-6.03, -2.37, 37.41], [-3.93, 4.9, 36.2], [-6.02, -2.38, 32.89], [-4.97, -0.56, 31.68], [-4.96, -0.55, 29.25], [-6.02, -2.37, 28.06], [-3.94, 1.26, 57.39], [-6.04, 1.26, 56.17], [-6.03, 1.27, 53.75], [-3.93, 1.27, 52.54], [-6.02, 1.25, 49.23], [-4.97, 3.07, 48.02], [-4.97, 3.08, 45.59], [-6.02, 1.26, 44.38], [-3.94, 1.25, 41.06], [-6.03, 1.25, 39.84], [-6.03, 1.27, 37.41], [-3.93, 1.27, 36.2], [-6.02, 1.25, 32.89], [-4.97, 3.07, 31.68], [-4.99, 3.07, 29.25], [-6.02, 1.26, 28.03]], "largest_force_eV_per_A": 0.063}, "notes_on_the_results": {"warnings": ["In r²SCAN's narrower gaps the two crystals' bands overlap, so charge that passes between them may make the offsets too small."]}, "run_times": ["structure search with the learned potential PET-MAD and D3 (124 atoms): 141 s on 16 vCPUs (Intel Xeon).", "r²SCAN+rVV10 potentials and edges of a bulk crystal in our DFT code (5 atoms): 5 s on 16 vCPUs (AMD EPYC).", "HSE06 band edges of a bulk crystal in our DFT code (5 atoms): 25 s on 16 vCPUs (AMD EPYC).", "r²SCAN+rVV10 potentials and edges of a bulk crystal in our DFT code (8 atoms): 5 s on 16 vCPUs (AMD EPYC).", "HSE06 band edges of a bulk crystal in our DFT code (8 atoms): 9 s on 16 vCPUs (AMD EPYC).", "r²SCAN+rVV10 relaxation of a slab in our DFT code, 3 runs (60 to 124 atoms): 173 to 5,066 s each on 16 vCPUs (AMD EPYC, Intel Xeon).", "r²SCAN+rVV10 single point of a slab in our DFT code, 3 runs (60 to 124 atoms): 144 to 2,882 s each on 16 vCPUs (Intel Xeon).", "r²SCAN+rVV10 relaxation of a slab in our DFT code, 2 runs (64 atoms): 90 to 138 s each on 16 vCPUs (Intel Xeon).", "r²SCAN+rVV10 single point of a slab in our DFT code, 2 runs (64 atoms): 165 to 166 s each on 16 vCPUs (Intel Xeon)."]}